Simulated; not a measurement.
{"title": "Diffusion of Si through Ti₂AlC, as an interstitial", "series": ["Guests in Ti₂AlC, between the sites", "Si in conducting carbides, between the sites"], "method": "Plane-wave PAW DFT in our DFT code, in a neutral periodic cell of the ideal crystal, of fixed size, at 0 K, with no zero-point energy or spin–orbit coupling. The learned potential PET-OMat-S 1.0 proposed starting structures, and gives none of the values. r²SCAN relaxed them with quicker settings: a 2×2×2 k-mesh, a smearing of 0.2 eV, coarser grids, larger cores for a host's late metals, and plane waves that fade out around 390 eV. r²SCAN's energies are single points at those structures, on a 6×6×5 mesh (interpolated from a coarser one) with that cutoff at 390 eV and a search for lower electronic and magnetic states, and are extrapolated from a smearing of 0.1 eV to none. PBEsol, RPBE and optB86b-vdW gave single points on the coarse mesh, with spin only where r²SCAN has moments and with those structures stretched to each one's own lattice, and take r²SCAN's correction for the mesh. HSE06 did likewise at r²SCAN's lattice, for r²SCAN's lowest form and highest saddle alone, though a hybrid on so coarse a mesh is unreliable in a conductor.", "search": "The potential found 13 forms and tried 79 paths between them. r²SCAN then made 12 relaxations, screened the saddles that could matter by single points, and made 6 climbing-image elastic bands, from bent starts. No saddle's vibrations were calculated. The search lets the guest push out a host atom that stays near, but adds no other defect to the ideal crystal. This is diffusion through the perfect lattice, while in a real film grain boundaries are often much faster.", "definitions": "The migration barrier is the highest saddle of the lowest path found on which the guest can travel without end, over the defect's lowest form. The highest saddle over the guest's own element is the solution energy plus the barrier. The guest comes from diamond-cubic Si. The host's formation energy takes its carbon from diamond. A relaxation volume is by how much the defect would swell the crystal at a fixed shape (which the bulk modulus also assumes), and directions are on the conventional cell's three axes.", "known_errors": "Interstitials' barriers in compounds haven't been checked against measurements. In tests, a final mesh 1.6 times as dense moved 9 barriers by 0.01 eV on average (0.4% of their size, and 0.03 eV at most), and 21 vacancies' formation energies by 0.03 eV on average (1.4% of their size, and 0.13 eV at most). Cells of twice the size moved 14 barriers by 0.09 eV on average (3.0% of their size, and 0.39 eV at most), and 12 vacancies' formation energies by 0.07 eV on average (2.3% of their size, and 0.29 eV at most). VASP in our DFT code's place moved 7 barriers by 0.01 eV on average (0.3% of their size, and 0.02 eV at most), and 4 vacancies' formation energies by 0.01 eV on average (0.3% of their size, and 0.02 eV at most). The search can miss a lower path or form. Of 53 routes that a test searched again, twice as hard and with other potentials, 4 ended with a saddle or a resting form over 0.1 eV lower, and 2 with one that much higher, by up to 23% of the barrier. ", "host": {"name": "Ti₂AlC", "structure": "layered MAX phase", "space_group": "P6_3/mmc (194)", "r²SCAN lattice constants, Å": [3.055, 3.055, 13.717], "r²SCAN bulk modulus, GPa": 147, "supercell": "128 sites, at least 12.22 Å from their images", "formation energy, eV per atom": {"r²SCAN": -0.83, "PBEsol": -0.77, "RPBE": -0.74, "optB86b-vdW": -0.77}, "r²SCAN mean Bader charges, e": {"Ti": 1.45, "Al": -0.82, "C": -2.07}}, "values": {"migration barrier, eV": {"r²SCAN": 0.3, "PBEsol": 0.25, "RPBE": 0.24, "optB86b-vdW": 0.23, "HSE06": 0.25}, "solution energy, eV": {"r²SCAN": 0.15, "PBEsol": 0.0, "RPBE": 0.23, "optB86b-vdW": 0.08}, "highest saddle over the guest's own element, eV": {"r²SCAN": 0.45, "PBEsol": 0.25, "RPBE": 0.47, "optB86b-vdW": 0.32}, "directions": "That barrier is for travel within the (0 0 1) plane or any equivalent.", "migration barrier in all three dimensions (an upper bound), eV": {"r²SCAN": 6.47, "PBEsol": 6.4, "RPBE": 6.09, "optB86b-vdW": 6.3}, "agreement": "r²SCAN, PBEsol, RPBE and optB86b-vdW put the migration barrier from 0.23 to 0.30 eV, a spread of 23% of r²SCAN's value."}, "rates": {"about": "Each is log₁₀ of a rate in s⁻¹, as ν exp(−E/kT) with that functional's energy. ν is 2.4 THz, the frequency in a sine-shaped well of the limiting hop's r²SCAN height, length and mass. That leaves out the entropy and the number of equivalent hops, which can add two or more decades, and an error of 0.1 eV is 0.75 decades at 400 °C. Where the barrier is under a few kT, this law doesn't hold.", "one interstitial's passages over the highest saddle": {"100 °C": {"r²SCAN": 8.3, "PBEsol": 9.0, "RPBE": 9.1, "optB86b-vdW": 9.2}, "400 °C": {"r²SCAN": 10.1, "PBEsol": 10.5, "RPBE": 10.6, "optB86b-vdW": 10.6}, "800 °C": {"r²SCAN": 11.0, "PBEsol": 11.2, "RPBE": 11.2, "optB86b-vdW": 11.3}}}, "the lowest form, in r²SCAN": {"form": "The guest lies off the sites, 1.76 Å from the nearest.", "guest's nearest atoms' distances, Å": {"Al": [2.35, 2.35, 2.36], "Ti": [2.81, 2.82, 2.82, 2.82, 2.82, 2.82]}, "guest's Bader charge, e": -2.63, "guest's Bader volume, Å³": 27.1, "guest's moment, μB": 0.0, "relaxation volume, Å³": 7.4, "atoms around the guest (x y z from it, Å)": "Al -2.20 0.84 0.00; Al 1.83 1.48 0.00; Al 0.39 -2.33 0.00; Ti -1.51 -0.89 -2.20; Ti -0.01 1.75 -2.20; Ti -1.51 -0.89 2.20; Ti -0.01 1.76 2.20; Ti 1.53 -0.86 2.21; Ti 1.53 -0.87 -2.20; C 0.00 0.00 -3.39; C 0.00 0.00 3.39"}, "the highest saddle, in r²SCAN": {"on a hop in which": "the guest moves 3.05 Å", "guest's nearest atoms' distances, Å": {"Al": [2.32, 2.65, 2.67], "Ti": [2.6, 2.6]}, "guest's moment, μB": 0.0, "relaxation volume, Å³": 7.9, "atoms around the guest (x y z from it, Å)": "Al 2.00 -1.19 0.00; Ti -1.07 0.58 2.29; Ti -1.07 0.58 -2.29; Al -1.07 2.43 0.00; Al -2.65 -0.34 0.00; Ti 2.02 0.57 2.21; Ti 2.02 0.57 -2.21; Ti 0.49 -2.09 2.21; Ti 0.49 -2.09 -2.21; Al 2.05 2.45 0.00; Al -1.13 -3.05 0.00"}, "path": {"about": "Energies here are r²SCAN's with the quicker settings, over form A, which is the lowest with the final ones. These hops can be repeated without end, and each round advances the guest by 2.65 Å along [2 1 0] on average.", "forms": {"A": {"energy, eV": 0.0, "form": "The guest lies off the sites, 1.76 Å from the nearest."}}, "hops": [{"from": "A", "to": "A", "in which": "the guest moves 3.05 Å", "top, eV": 0.31}]}, "run_times": ["r²SCAN relaxation of the perfect supercell, in our DFT code (128 atoms): 74 s on 16 vCPUs (AMD EPYC).", "r²SCAN single points at the full cutoff, on the fine mesh with a search for lower electronic states, and on the coarse mesh, in our DFT code, 4 runs (128 to 129 atoms): 352 to 1,508 s each on 32 vCPUs (AMD EPYC, AMD EPYC 9755, Intel Xeon).", "single points in PBEsol, RPBE, optB86b-vdW, in our DFT code, 2 runs (128 to 129 atoms): 175 to 861 s each on 8 vCPUs (AMD EPYC).", "relaxations of a reference crystal or molecule in each functional, in our DFT code, 10 runs (1 to 8 atoms): 4 to 49 s each on 8 vCPUs (AMD EPYC, Intel Xeon).", "a search for forms and paths with the learned potential PET-OMat-S 1.0, which only proposes structures (129 atoms): 917 s on 8 vCPUs (Intel Xeon).", "a stretch of the search for the lowest path, which is many r²SCAN relaxations and elastic bands, in our DFT code, 2 runs (129 atoms): 1,262 to 3,037 s each on 16 vCPUs (AMD EPYC).", "single points in HSE06, in our DFT code (129 atoms): 56 s on one H100."]}